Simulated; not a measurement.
{"material": "P-62m Pd₂Si(11-21) on R3m GeTe(11-20)", "family": "metals on semiconductors and insulators", "design": {"substrate": "GeTe", "film": "Pd2Si", "fit": 1}, "method": "One abrupt interface between two stoichiometric slabs in vacuum, at 0 K, with the film strained to the substrate. Indices are on the axes of each space group's standard setting. Each crystal was relaxed beforehand in r²SCAN+rVV10 in VASP. The learned potential PET-MAD ranked its faces and endings, and with D3 chose the arrangement, and but for magnetic metals and some other magnets set the film's thinning and inner displacements and each slab's far face, which DFT holds as they are. r²SCAN+rVV10 in our DFT code (PAW, 480 eV, dipole correction) relaxed up to 6 Å on each side of the interface, and the same atoms of each slab alone, for up to three pairs of endings. The values are those of the pair with the highest work of separation less the cost of its two cuts, which is the potential's less what the bare slabs gain in DFT. Band edges are those of the unstrained bulk crystals in HSE06, plus any spin–orbit shift, lined up by the atoms' potentials in each slab's middle, and followed to the interface along any field there. The spin–orbit shifts of GeTe are HSE06's own, on that build. They're how far the whole zone's edges move, against the mean potential, when the coupling is turned on.", "check_against_measurements": {"summary": "The barriers were compared with published measurements on 249 pairs, whatever face was measured and with a pair's two barriers related by its measured gap, and were 0.45 eV off for electrons and 0.53 for holes (root mean square), with the largest misses on wide gaps. Their differences between two substrates under one metal beat predicting none, though for electrons only narrowly without the gaps of over 5 eV, but those between two metals on one substrate didn't: they were 0.44 eV off against 0.38, though 70% of those measured at 0.2 eV or more had the right sign. The works were compared with those of 62 pairs, mostly from liquid drops on ceramics or glass and then raised by 28% (the median by which the solid metals' calculated surface energies exceed their liquids' measured surface tensions), and were 0.76 J/m² too high on average, most of all on nitrides, SiC and diamond, and their differences were worse than predicting none (1.04 against 0.54 J/m²). The dipole is unchecked. Where two metals' barriers were calculated to differ by 0.65 eV or more, the measured difference was typically a third of that, so a ranking of metals is the calculation's, and may not hold in real contacts. The 25 electron barriers that were calculated at 0.6 eV or less, with 1.5 eV or more for holes, were 0.5 eV too low on average. About a fifth of the library was added after this comparison: most of its magnets, ordered alloys and semimetals, every crystal of over 24 atoms, and those with Pr, Nd or a noble gas. Eleven electron barriers with those metals, seven of them Cr's, were then 0.77 eV off, or 0.43 without Cr on BN, which was 2.2 eV too low. Three more were stopped unfinished.", "properties": {"electron barrier": {"bar": "missed, with an error in a change of substrate of 0.63 eV, against a bar of 0.40 and 1.31 for predicting no change", "least_change_taken_as_resolved": "0.65 eV"}, "hole barrier": {"bar": "missed, with an error in a change of substrate of 0.80 eV, against a bar of 0.40 and 1.71 for predicting no change", "least_change_taken_as_resolved": "0.8 eV"}}, "failed": {"a barrier's change between two metals on one substrate": "an error of 0.44 eV, against a bar of 0.40 and 0.38 for predicting no change", "work of separation": "an error in a change of 1.04 J/m², against a bar of 0.45 and 0.54 for predicting no change"}}, "known_limit": "Against measurements of liquid metals on crystals with a gap, this method's works of separation did worse than predicting no change. They are those of ideal, clean faces, and can be many times the measured ones, above all on diamond, SiC and nitrides. Our DFT code often warns that a k-mesh, which is shifted off Γ, lacks the crystal's symmetry. For 107 bulk crystals with that warning, the HSE06 gaps were within 0.1 eV of VASP's. Its effect on the slabs is untested.", "warnings": ["Nothing tests how far the two crystals would react in time, or whether this interface could be grown. Other faces, endings or oxygen contents can give very different values."], "caution": "Some of these results are doubtful; see the notes after them.", "substrate": {"formula": "GeTe", "space_group": "R3m", "lattice_lengths_A": [4.177, 4.177, 10.751], "face": "(11-20)", "cells_in_the_ending": 1, "outer_planes_before_relaxing": "GeTe, GeTe at 2.1 Å", "on_the_relaxed_bare_face": "each element's outermost atom lies at a depth of 0.0 Å for Te and 0.2 Å for Ge", "hse06_gap_eV": 0.6, "r2scan_rvv10_gap_without_spin_orbit_coupling_eV": 0.55, "spin_orbit_coupling_included": true, "bare_ionisation_energy_eV": 4.65, "bare_electron_affinity_eV": 4.05}, "film": {"formula": "Pd2Si", "space_group": "P-62m", "lattice_lengths_A": [6.466, 6.466, 3.492], "face": "(11-21)", "cells_in_the_ending": 1, "outer_planes_before_relaxing": "Pd₂Si₂, Pd₃ at 0.6 Å, PdSi at 1.2 Å, Pd₂Si₂ at 2.5 Å", "on_the_relaxed_bare_face": "each element's outermost atom lies at a depth of 0.0 Å for Pd and 0.0 Å for Si", "note": "The lattice lengths are the unstrained crystal's, and the bare levels the strained film's.", "bare_work_function_eV": 5.1}, "fit": "2 cells of Pd₂Si(11-21) on 4 of GeTe(11-20), with [2-1-1-3] along [1-100], in 103.7 Å² and 178 atoms; the film is strained by −1.0% and −1.7% in the plane and +1.6% along its normal", "values": {"electron_barrier_eV": 0.73, "hole_barrier_eV": -0.13, "work_of_separation_J_per_m2": 1.15, "shortest_distance_across_A": 2.48, "interface_dipole_eV": 0.32}, "standard_errors": {"electron_barrier_eV": 0.2, "hole_barrier_eV": 0.2, "interface_dipole_eV": 0.2}, "definitions": {"electron_barrier_eV": "The substrate's conduction edge less the Fermi level.", "hole_barrier_eV": "The Fermi level less the substrate's valence edge.", "work_of_separation_J_per_m2": "The energy to part the interface into two relaxed slabs, with the film still strained.", "shortest_distance_across_A": "The shortest distance between an atom of the substrate and one of the film.", "interface_dipole_eV": "How far joining raises the film's levels against the substrate's, from where a common vacuum level puts them.", "standard_errors": "Rough allowances for tied endings, a field in a slab, charge in r²SCAN's bands or a semimetal's gap on the k-mesh. They aren't statistical, and leave out the method's own error."}, "search": ["the learned potential PET-MAD, with D3's dispersion, relaxed 32 placings, and has a work of separation of 1.27 J/m² for this one", "GeTe ends, before relaxing and in one cell of its face, in GeTe, GeTe at 2.1 Å", "Pd₂Si ends, before relaxing and in one cell of its face, in Pd₂Si₂, Pd₃ at 0.6 Å, PdSi at 1.2 Å, Pd₂Si₂ at 2.5 Å"], "other_endings": [], "bonding": "shortest distance across 2.48 Å (Pd–Ge, the film's atom first); contacts within 1.17 times their covalent radii and 0.7 Å of both atoms' shortest: Pd–Ge 6.8 per nm² at 2.48–2.98 Å, Si–Ge 1.9 per nm² at 2.53–2.56 Å, Si–Te 1.9 per nm² at 2.60–2.72 Å, Pd–Te 4.8 per nm² at 2.76–3.04 Å", "structure": {"cell_A": [[-4.039, 6.002, 0.0], [-13.239, -6.002, 0.0], [0.0, 0.0, 48.0]], "symbols": "Ge Te Ge Te Ge Te Ge Te Ge Te Ge Te Ge Te Ge Te Ge Te Ge Te Ge Te Ge Te Ge Te Ge Te Ge Te Ge Te Ge Te Ge Te Ge Te Ge Te Ge Te Ge Te Ge Te Ge Te Ge Te Ge Te Ge Te Ge Te Ge Te Ge Te Ge Te Ge Te Ge Te Ge Te Ge Te Ge Te Ge Te Ge Te Ge Te Ge Te Ge Te Ge Te Ge Te Ge Te Si Pd Pd Pd Pd Pd Pd Si Si Si Pd Pd Pd Pd Pd Pd Si Si Si Pd Pd Pd Pd Pd Pd Si Si Si Pd Pd Pd Pd Pd Pd Si Si Si Pd Pd Pd Pd Pd Pd Si Si Si Pd Pd Pd Pd Pd Pd Si Si Si Pd Pd Pd Pd Pd Pd Si Si Si Pd Pd Pd Pd Pd Pd Si Si Si Pd Pd Pd Pd Pd Pd Si Si Si Pd Pd Pd Pd Pd Pd Si Si", "substrate_atoms": 88, "positions_from_the_learned_potential_A": [[-4.62, 0.07, 7.41], [-8.85, 2.76, 7.15], [-6.84, -3.07, 9.03], [-6.84, -0.22, 9.22], [-4.41, 0.08, 11.49], [-8.82, 2.79, 11.41], [-10.68, 2.99, 13.48], [-6.79, -0.21, 13.48], [-4.34, -0.01, 15.56], [-8.81, 2.79, 15.56], [-10.68, 2.99, 17.65], [-6.79, -0.21, 17.65], [-4.34, -0.01, 19.74], [-8.81, 2.79, 19.74], [-10.68, 2.99, 21.83], [-6.79, -0.21, 21.83], [-4.35, 0.05, 24.01], [-8.79, 2.8, 23.91], [-6.82, -2.94, 25.89], [-6.79, -0.17, 26.01], [-4.37, 0.14, 28.15], [-8.77, 2.86, 27.66], [-0.3, 0.07, 7.41], [-4.53, 2.76, 7.15], [-6.56, 2.94, 9.03], [-2.52, -0.22, 9.22], [-0.09, 0.08, 11.49], [-4.5, 2.79, 11.41], [-6.36, 2.99, 13.48], [-2.47, -0.21, 13.48], [-4.06, 5.99, 15.56], [-4.49, 2.79, 15.56], [-6.36, 2.99, 17.65], [-2.47, -0.21, 17.65], [-4.06, 5.99, 19.74], [-4.49, 2.79, 19.74], [-6.36, 2.99, 21.83], [-2.47, -0.21, 21.83], [-17.25, -0.0, 24.03], [-4.44, 2.82, 23.86], [-6.39, 3.08, 26.12], [-2.44, -0.14, 26.11], [-13.05, -5.66, 28.5], [-4.57, 2.92, 28.36], [-13.26, 0.07, 7.41], [-13.45, -3.24, 7.15], [-2.24, 2.94, 9.03], [-15.48, -0.22, 9.22], [-13.05, 0.08, 11.49], [-13.42, -3.21, 11.41], [-2.04, 2.99, 13.48], [-15.43, -0.21, 13.48], [-12.98, -0.01, 15.56], [-13.41, -3.21, 15.56], [-2.04, 2.99, 17.65], [-15.43, -0.21, 17.65], [-12.98, -0.01, 19.74], [-13.41, -3.21, 19.74], [-2.04, 2.99, 21.83], [-15.43, -0.21, 21.83], [-13.14, -0.0, 24.01], [-13.4, -3.17, 23.96], [-15.28, -2.91, 26.14], [-15.33, -0.13, 26.02], [-11.42, 0.35, 28.75], [-13.31, -2.94, 28.07], [-8.94, 0.07, 7.41], [-9.13, -3.24, 7.15], [-11.16, -3.07, 9.03], [-11.16, -0.22, 9.22], [-8.73, 0.08, 11.49], [-9.1, -3.21, 11.41], [-10.96, -3.01, 13.48], [-11.11, -0.21, 13.48], [-8.66, -0.01, 15.56], [-9.09, -3.21, 15.56], [-10.96, -3.01, 17.65], [-11.11, -0.21, 17.65], [-8.66, -0.01, 19.74], [-9.09, -3.21, 19.74], [-10.96, -3.01, 21.83], [-11.11, -0.21, 21.83], [-8.76, -0.0, 23.98], [-9.12, -3.2, 23.91], [-11.07, -2.92, 26.06], [-11.12, -0.16, 25.89], [-8.68, 0.15, 28.24], [-9.0, -3.27, 28.0], [-12.25, -3.28, 40.81], [-12.89, -5.51, 40.85], [-4.43, 3.9, 40.33], [-13.13, -1.11, 40.39], [-3.74, 1.11, 40.39], [-3.81, -1.68, 39.8], [-14.55, -3.52, 39.8], [-1.76, -0.09, 39.89], [-15.44, -1.1, 39.88], [-4.89, 2.32, 38.6], [-12.17, -2.97, 38.38], [-12.94, -5.6, 38.03], [-5.79, 4.49, 37.92], [-2.98, 3.7, 37.92], [-2.99, 0.92, 37.62], [-13.88, -0.87, 37.62], [-14.23, -3.47, 37.3], [-10.68, -4.48, 37.29], [-4.21, 4.71, 36.12], [-4.88, 2.39, 36.1], [-12.25, -3.23, 35.63], [-1.07, 0.87, 35.57], [-15.55, 0.07, 35.57], [-2.38, 3.29, 35.16], [-6.55, 4.47, 35.15], [-13.57, -1.11, 35.01], [-3.4, 0.89, 34.98], [-12.71, -4.85, 33.73], [-4.18, 4.86, 33.66], [-4.95, 2.24, 33.21], [-13.62, -2.68, 33.2], [-4.18, -0.46, 33.15], [-14.88, -0.24, 32.74], [-1.84, 0.96, 32.85], [-6.2, 4.37, 32.45], [-2.7, 3.3, 32.55], [-12.09, -2.35, 31.31], [-12.79, -4.69, 31.25], [-4.07, 4.58, 30.87], [-6.24, 2.76, 30.61], [-3.44, 1.86, 30.73], [-3.65, -0.86, 30.36], [-14.47, -2.42, 30.51], [-1.62, 0.4, 30.36], [-15.23, -0.12, 30.15], [-5.63, -0.28, 40.81], [-6.27, -2.51, 40.85], [-11.05, 0.9, 40.33], [-6.51, 1.89, 40.39], [-10.36, -1.89, 40.39], [-10.43, -4.68, 39.8], [-7.93, -0.52, 39.8], [-8.37, -3.09, 39.89], [-8.82, 1.9, 39.88], [-11.51, -0.68, 38.6], [-5.55, 0.03, 38.38], [-6.32, -2.6, 38.03], [-12.41, 1.49, 37.92], [-9.6, 0.7, 37.92], [-9.61, -2.08, 37.62], [-7.26, 2.13, 37.62], [-7.61, -0.47, 37.3], [-4.06, -1.47, 37.29], [-10.83, 1.71, 36.12], [-11.5, -0.61, 36.1], [-5.63, -0.23, 35.63], [-7.69, -2.13, 35.57], [-8.93, 3.08, 35.57], [-8.99, 0.29, 35.17], [-13.17, 1.47, 35.15], [-6.93, 1.91, 34.99], [-10.02, -2.12, 35.0], [-6.06, -1.83, 33.75], [-10.79, 1.88, 33.65], [-11.62, -0.73, 33.26], [-6.98, 0.31, 33.22], [-10.84, -3.45, 33.16], [-8.17, 2.77, 32.8], [-8.49, -2.02, 32.87], [-12.87, 1.35, 32.55], [-9.33, 0.32, 32.61], [-5.44, 0.62, 31.3], [-6.11, -1.72, 31.3], [-10.78, 1.68, 30.82], [-12.89, -0.17, 30.67], [-10.19, -1.02, 30.76], [-10.21, -3.77, 30.46], [-7.82, 0.4, 30.54], [-8.2, -2.29, 30.39], [-8.61, 2.74, 30.28]], "relaxed_positions_A": [[-4.62, 0.07, 7.41], [-8.85, 2.76, 7.15], [-6.84, -3.07, 9.03], [-6.84, -0.22, 9.22], [-4.41, 0.08, 11.49], [-8.82, 2.79, 11.41], [-10.68, 2.99, 13.48], [-6.79, -0.21, 13.48], [-4.34, -0.01, 15.56], [-8.81, 2.79, 15.56], [-10.68, 2.99, 17.65], [-6.79, -0.21, 17.65], [-4.34, -0.01, 19.74], [-8.81, 2.79, 19.74], [-10.68, 2.99, 21.83], [-6.79, -0.21, 21.83], [-4.33, 0.04, 23.97], [-8.79, 2.81, 23.92], [-6.79, -2.95, 25.86], [-6.78, -0.17, 26.03], [-4.38, 0.11, 28.13], [-8.78, 2.8, 27.67], [-0.3, 0.07, 7.41], [-4.53, 2.76, 7.15], [-6.56, 2.94, 9.03], [-2.52, -0.22, 9.22], [-0.09, 0.08, 11.49], [-4.5, 2.79, 11.41], [-6.36, 2.99, 13.48], [-2.47, -0.21, 13.48], [-4.06, 5.99, 15.56], [-4.49, 2.79, 15.56], [-6.36, 2.99, 17.65], [-2.47, -0.21, 17.65], [-4.06, 5.99, 19.74], [-4.49, 2.79, 19.74], [-6.36, 2.99, 21.83], [-2.47, -0.21, 21.83], [-17.24, -0.03, 23.98], [-4.46, 2.83, 23.87], [-6.34, 3.1, 26.12], [-2.47, -0.13, 26.1], [-13.07, -5.67, 28.5], [-4.53, 2.87, 28.37], [-13.26, 0.07, 7.41], [-13.45, -3.24, 7.15], [-2.24, 2.94, 9.03], [-15.48, -0.22, 9.22], [-13.05, 0.08, 11.49], [-13.42, -3.21, 11.41], [-2.04, 2.99, 13.48], [-15.43, -0.21, 13.48], [-12.98, -0.01, 15.56], [-13.41, -3.21, 15.56], [-2.04, 2.99, 17.65], [-15.43, -0.21, 17.65], [-12.98, -0.01, 19.74], [-13.41, -3.21, 19.74], [-2.04, 2.99, 21.83], [-15.43, -0.21, 21.83], [-13.13, -0.03, 23.97], [-13.4, -3.2, 23.93], [-15.27, -2.92, 26.07], [-15.31, -0.15, 25.95], [-11.38, 0.3, 28.79], [-13.35, -2.96, 28.02], [-8.94, 0.07, 7.41], [-9.13, -3.24, 7.15], [-11.16, -3.07, 9.03], [-11.16, -0.22, 9.22], [-8.73, 0.08, 11.49], [-9.1, -3.21, 11.41], [-10.96, -3.01, 13.48], [-11.11, -0.21, 13.48], [-8.66, -0.01, 15.56], [-9.09, -3.21, 15.56], [-10.96, -3.01, 17.65], [-11.11, -0.21, 17.65], [-8.66, -0.01, 19.74], [-9.09, -3.21, 19.74], [-10.96, -3.01, 21.83], [-11.11, -0.21, 21.83], [-8.72, -0.02, 23.96], [-9.14, -3.2, 23.9], [-11.06, -2.94, 26.04], [-11.17, -0.17, 25.9], [-8.67, 0.05, 28.2], [-9.0, -3.26, 28.0], [-12.22, -3.28, 40.81], [-12.86, -5.51, 40.86], [-4.4, 3.9, 40.33], [-13.09, -1.1, 40.4], [-3.71, 1.11, 40.39], [-3.78, -1.68, 39.8], [-14.52, -3.52, 39.81], [-1.72, -0.08, 39.89], [-15.41, -1.1, 39.89], [-4.86, 2.32, 38.6], [-12.14, -2.96, 38.39], [-12.91, -5.6, 38.03], [-5.76, 4.49, 37.93], [-2.95, 3.7, 37.93], [-2.96, 0.93, 37.62], [-13.85, -0.87, 37.63], [-14.2, -3.47, 37.3], [-10.65, -4.47, 37.3], [-4.18, 4.72, 36.13], [-4.85, 2.39, 36.1], [-12.22, -3.22, 35.64], [-1.04, 0.87, 35.57], [-15.52, 0.08, 35.57], [-2.37, 3.29, 35.12], [-6.52, 4.49, 35.13], [-13.53, -1.09, 34.99], [-3.37, 0.9, 34.97], [-12.67, -4.83, 33.74], [-4.15, 4.89, 33.65], [-4.97, 2.28, 33.2], [-13.59, -2.67, 33.19], [-4.16, -0.42, 33.13], [-14.83, -0.21, 32.79], [-1.82, 0.99, 32.85], [-6.18, 4.41, 32.4], [-2.68, 3.32, 32.55], [-12.1, -2.39, 31.28], [-12.77, -4.73, 31.28], [-4.08, 4.53, 30.86], [-6.24, 2.75, 30.59], [-3.43, 1.85, 30.75], [-3.66, -0.86, 30.35], [-14.47, -2.44, 30.49], [-1.61, 0.39, 30.34], [-15.24, -0.15, 30.13], [-5.6, -0.28, 40.81], [-6.24, -2.51, 40.86], [-11.02, 0.9, 40.33], [-6.48, 1.9, 40.4], [-10.33, -1.89, 40.39], [-10.4, -4.68, 39.8], [-7.9, -0.52, 39.81], [-8.34, -3.09, 39.89], [-8.79, 1.9, 39.89], [-11.48, -0.68, 38.6], [-5.52, 0.04, 38.39], [-6.29, -2.6, 38.03], [-12.38, 1.49, 37.93], [-9.57, 0.7, 37.93], [-9.58, -2.08, 37.62], [-7.23, 2.13, 37.63], [-7.58, -0.47, 37.3], [-4.03, -1.47, 37.3], [-10.8, 1.72, 36.13], [-11.46, -0.61, 36.1], [-5.6, -0.22, 35.64], [-7.66, -2.13, 35.57], [-8.9, 3.08, 35.57], [-8.97, 0.29, 35.17], [-13.13, 1.48, 35.13], [-6.9, 1.92, 34.99], [-9.99, -2.1, 34.98], [-6.03, -1.82, 33.77], [-10.74, 1.9, 33.65], [-11.62, -0.7, 33.25], [-6.96, 0.32, 33.21], [-10.81, -3.43, 33.14], [-8.1, 2.81, 32.82], [-8.46, -1.99, 32.89], [-12.83, 1.39, 32.52], [-9.31, 0.34, 32.58], [-5.45, 0.6, 31.27], [-6.09, -1.76, 31.34], [-10.8, 1.66, 30.83], [-12.9, -0.19, 30.68], [-10.2, -1.04, 30.8], [-10.2, -3.78, 30.44], [-7.8, 0.37, 30.52], [-8.19, -2.29, 30.41], [-8.62, 2.69, 30.27]], "largest_force_eV_per_A": 0.031}, "notes_on_the_results": {"warnings": ["The Fermi level has reached r²SCAN's own valence band, whose carriers hold it back, so the barriers are less sure. The edges are read just behind the relaxed atoms.", "A negative barrier's size isn't reliable, since the edges were corrected after the charge had settled, and the k-mesh misses the band's extremum. It means that there is little or no barrier, and that the other is about the gap.", "The joined cell has rearranged, moving an atom of Ge in GeTe by 1.8 Å, and another search could end elsewhere.", "The crystals have begun to react or mix, and the values include that. These atoms have lost at least half of their shortest bonds to their own crystal, and are bonded to the other: 1 Ge of GeTe (from Te to Pd).", "The comparison with measurements had no search of the whole zone, and took every spin–orbit shift from r²SCAN, so it doesn't test how the edges of GeTe are found here."]}, "run_times": ["structure search with the learned potential PET-MAD and D3 (178 atoms): 285 s on 16 vCPUs (AMD EPYC).", "r²SCAN+rVV10 potentials and edges of a bulk crystal in our DFT code (2 atoms): 11 s on 16 vCPUs (AMD EPYC).", "HSE06 band edges of a bulk crystal in our DFT code (2 atoms): 11 s on 16 vCPUs (AMD EPYC).", "r²SCAN+rVV10 relaxation of a slab in our DFT code, 3 runs (88 to 178 atoms): 172 to 698 s each on 16 vCPUs (Intel Xeon).", "r²SCAN+rVV10 single point of a slab in our DFT code (178 atoms): 568 s on 60 vCPUs (Intel Xeon).", "r²SCAN+rVV10 single point of a slab in our DFT code, 2 runs (88 to 90 atoms): 105 to 230 s each on 16 vCPUs (Intel Xeon).", "HSE06 band edges of GeTe, at listed points and over the zone, in our DFT code (2 atoms): 11 s on 16 vCPUs (AMD EPYC).", "HSE06 band edges of GeTe over the zone, without and with spin–orbit coupling, each started from r²SCAN, in our DFT code (2 atoms): 110 s on 16 vCPUs (Intel Xeon)."]}